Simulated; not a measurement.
{"material": "Pm-3m TmIn₃(110) on P-3m1 Sm₂O₂S(01-11)", "family": "metals on semiconductors and insulators", "design": {"substrate": "Sm2O2S", "film": "TmIn3", "fit": 1}, "method": "One abrupt interface between two stoichiometric slabs in vacuum, at 0 K, with the film strained to the substrate. Indices are on the axes of each space group's standard setting. Each crystal was relaxed beforehand in r²SCAN+rVV10 in VASP. The learned potential PET-MAD ranked its faces and endings, and with D3 chose the arrangement, and but for magnetic metals and some other magnets set the film's thinning and inner displacements and each slab's far face, which DFT holds as they are. r²SCAN+rVV10 in our DFT code (PAW, 480 eV, dipole correction) relaxed up to 6 Å on each side of the interface, and the same atoms of each slab alone, for up to three pairs of endings. The values are those of the pair with the highest work of separation less the cost of its two cuts, which is the potential's less what the bare slabs gain in DFT. Band edges are those of the unstrained bulk crystals in HSE06, plus any spin–orbit shift from r²SCAN in VASP, lined up by the atoms' potentials in each slab's middle, and followed to the interface along any field there.", "check_against_measurements": {"summary": "The barriers were compared with published measurements on 249 pairs, whatever face was measured and with a pair's two barriers related by its measured gap, and were 0.45 eV off for electrons and 0.53 for holes (root mean square), with the largest misses on wide gaps. Their differences between two substrates under one metal beat predicting none, though for electrons only narrowly without the gaps of over 5 eV, but those between two metals on one substrate didn't: they were 0.44 eV off against 0.38, though 70% of those measured at 0.2 eV or more had the right sign. The works were compared with those of 62 pairs, mostly from liquid drops on ceramics or glass and then raised by 28% (the median by which the solid metals' calculated surface energies exceed their liquids' measured surface tensions), and were 0.76 J/m² too high on average, most of all on nitrides, SiC and diamond, and their differences were worse than predicting none (1.04 against 0.54 J/m²). The dipole is unchecked. Where two metals' barriers were calculated to differ by 0.65 eV or more, the measured difference was typically a third of that, so a ranking of metals is the calculation's, and may not hold in real contacts. The 25 electron barriers that were calculated at 0.6 eV or less, with 1.5 eV or more for holes, were 0.5 eV too low on average. About a fifth of the library was added after this comparison: most of its magnets, ordered alloys and semimetals, every crystal of over 24 atoms, and those with Pr, Nd or a noble gas. Eleven electron barriers with those metals, seven of them Cr's, were then 0.77 eV off, or 0.43 without Cr on BN, which was 2.2 eV too low. Three more were stopped unfinished.", "properties": {"electron barrier": {"bar": "missed, with an error in a change of substrate of 0.63 eV, against a bar of 0.40 and 1.31 for predicting no change", "least_change_taken_as_resolved": "0.65 eV"}, "hole barrier": {"bar": "missed, with an error in a change of substrate of 0.80 eV, against a bar of 0.40 and 1.71 for predicting no change", "least_change_taken_as_resolved": "0.8 eV"}}, "failed": {"a barrier's change between two metals on one substrate": "an error of 0.44 eV, against a bar of 0.40 and 0.38 for predicting no change", "work of separation": "an error in a change of 1.04 J/m², against a bar of 0.45 and 0.54 for predicting no change"}}, "known_limit": "Against measurements of liquid metals on crystals with a gap, this method's works of separation did worse than predicting no change. They are those of ideal, clean faces, and can be many times the measured ones, above all on diamond, SiC and nitrides. Where our DFT code holds a lanthanide's 4f shell in the core, it uses pslibrary's PAW files with an added f projector. That projector was set by agreement with VASP, so a repeat in VASP isn't wholly independent.", "warnings": ["The 4f electrons of Sm and Tm are held in the core, as for a trivalent atom, by pslibrary's PAW files with an added f projector that was set by agreement with VASP.", "Nothing tests how far the two crystals would react in time, or whether this interface could be grown. Other faces, endings or oxygen contents can give very different values."], "substrate": {"formula": "Sm2O2S", "space_group": "P-3m1", "lattice_lengths_A": [3.892, 3.892, 6.72], "face": "(01-11)", "cells_in_the_ending": 1, "outer_planes_before_relaxing": "O, SmS at 0.8 Å, Sm at 1.0 Å, O at 1.8 Å", "on_the_relaxed_bare_face": "each element's outermost atom lies at a depth of 0.0 Å for O, 0.6 Å for Sm and 0.6 Å for S", "hse06_gap_eV": 3.93, "r2scan_rvv10_gap_without_spin_orbit_coupling_eV": 3.23, "spin_orbit_coupling_included": true, "bare_ionisation_energy_eV": 5.82, "bare_electron_affinity_eV": 1.89}, "film": {"formula": "TmIn3", "space_group": "Pm-3m", "lattice_lengths_A": [4.554, 4.554, 4.554], "face": "(110)", "cells_in_the_ending": 1, "outer_planes_before_relaxing": "TmIn, In₂ at 1.6 Å", "on_the_relaxed_bare_face": "each element's outermost atom lies at a depth of 0.0 Å for In and 0.4 Å for Tm", "note": "The lattice lengths are the unstrained crystal's, and the bare levels the strained film's.", "bare_work_function_eV": 3.64}, "fit": "2 cells of TmIn₃(110) on 2 of Sm₂O₂S(01-11), with [1-1-1] along [1-213], in 58.5 Å² and 92 atoms; the film is strained by +4.5% and −4.5% in the plane and −0.4% along its normal", "values": {"electron_barrier_eV": 1.05, "hole_barrier_eV": 2.88, "work_of_separation_J_per_m2": 1.26, "shortest_distance_across_A": 2.08, "interface_dipole_eV": 0.7}, "standard_errors": {}, "definitions": {"electron_barrier_eV": "The substrate's conduction edge less the Fermi level.", "hole_barrier_eV": "The Fermi level less the substrate's valence edge.", "work_of_separation_J_per_m2": "The energy to part the interface into two relaxed slabs, with the film still strained.", "shortest_distance_across_A": "The shortest distance between an atom of the substrate and one of the film.", "interface_dipole_eV": "How far joining raises the film's levels against the substrate's, from where a common vacuum level puts them."}, "search": ["the learned potential PET-MAD, with D3's dispersion, relaxed 32 placings of 2 pairs of endings, and has a work of separation of 1.23 J/m² for this one", "Sm₂O₂S ends, before relaxing and in one cell of its face, in O, SmS at 0.8 Å, Sm at 1.0 Å, O at 1.8 Å", "TmIn₃ ends, before relaxing and in one cell of its face, in TmIn, In₂ at 1.6 Å", "the potential has no spin, and was given Y in place of Sm and Y in place of Tm"], "other_endings": ["in the same DFT with TmIn₃ ending in In₂, TmIn at 1.6 Å, which ranks 0.65 J/m² behind: electron barrier 1.44 eV, hole barrier 2.49 eV, dipole +0.65 eV and work of separation 0.63 J/m², with a bare work function of 3.98 eV for TmIn₃ and In–O nearest across (its joined cell's furthest atom, of In, moved 0.47 Å)"], "bonding": "shortest distance across 2.08 Å (Tm–O, the film's atom first); contacts within 1.17 times their covalent radii and 0.7 Å of both atoms' shortest: Tm–O 1.7 per nm² at 2.08 Å, Tm–S 1.7 per nm² at 2.70 Å, In–Sm 3.4 per nm² at 3.20–3.33 Å", "structure": {"cell_A": [[-1.946, 7.518, 0.0], [-7.784, 0.0, 0.0], [0.0, 0.0, 43.2]], "symbols": "O Sm S Sm O O Sm S Sm O O Sm S Sm O O Sm S Sm O O Sm S Sm O O Sm S Sm O O Sm S Sm O O Sm S Sm O O Sm S Sm O O Sm S Sm O O Sm S Sm O O Sm S Sm O In In Tm In In In Tm In In In Tm In In In Tm In In In Tm In In In Tm In In In Tm In In In Tm In", "substrate_atoms": 60, "positions_from_the_learned_potential_A": [[-7.78, 3.27, 6.82], [-1.95, 2.3, 7.36], [-1.94, 7.44, 7.36], [-7.78, 5.28, 7.76], [-1.95, 4.32, 8.43], [-1.94, 1.73, 9.52], [-7.78, 0.71, 10.17], [-7.79, 6.01, 10.4], [-1.94, 3.78, 10.57], [-7.78, 2.79, 11.23], [-7.78, 0.25, 12.38], [-7.78, 6.73, 13.11], [-1.95, 4.53, 13.27], [-7.78, 2.34, 13.42], [-1.95, 1.3, 14.16], [-7.78, 6.26, 15.39], [-1.95, 5.21, 16.12], [-7.78, 3.02, 16.28], [-1.95, 0.83, 16.44], [-1.95, 7.3, 17.17], [-1.95, 4.75, 18.34], [-7.79, 3.77, 18.97], [-1.96, 1.51, 19.19], [-1.95, 6.85, 19.35], [-7.77, 5.85, 20.01], [-7.85, 3.26, 21.14], [-1.89, 2.22, 21.85], [-4.0, 0.2, 22.34], [-7.77, 5.31, 22.15], [-1.89, 4.25, 22.96], [-3.89, 3.27, 6.82], [-5.84, 2.3, 7.36], [-5.84, 7.44, 7.36], [-3.89, 5.28, 7.76], [-5.84, 4.32, 8.43], [-5.84, 1.73, 9.52], [-3.89, 0.71, 10.17], [-3.89, 6.01, 10.4], [-5.84, 3.78, 10.57], [-3.89, 2.79, 11.23], [-3.89, 0.25, 12.38], [-3.89, 6.73, 13.11], [-5.84, 4.53, 13.27], [-3.89, 2.34, 13.42], [-5.84, 1.3, 14.16], [-3.89, 6.26, 15.39], [-5.84, 5.21, 16.12], [-3.89, 3.02, 16.28], [-5.84, 0.83, 16.44], [-5.84, 7.3, 17.17], [-5.84, 4.75, 18.33], [-3.88, 3.76, 19.0], [-5.83, 1.55, 19.19], [-5.83, 6.82, 19.32], [-3.91, 5.84, 20.02], [-3.78, 3.24, 21.19], [-5.86, 2.38, 21.82], [-0.02, 0.02, 22.12], [-3.85, 5.29, 22.18], [-5.83, 4.47, 22.49], [-4.35, 3.23, 36.38], [-6.82, 5.13, 36.37], [-4.12, 6.06, 34.68], [-1.7, 4.18, 35.13], [-6.82, 5.14, 33.17], [-4.35, 3.22, 33.17], [-1.69, 4.18, 31.54], [-4.12, 6.06, 31.54], [-4.38, 3.22, 29.88], [-6.81, 5.12, 29.87], [-4.13, 6.06, 28.4], [-1.68, 4.21, 28.33], [-6.8, 5.11, 26.46], [-4.4, 3.22, 26.61], [-1.76, 4.14, 25.11], [-4.1, 6.07, 25.27], [-9.21, 6.99, 36.38], [-1.95, 1.37, 36.37], [-7.04, 2.3, 34.68], [-4.61, 0.42, 35.13], [-1.96, 1.38, 33.17], [-9.21, 6.98, 33.17], [-4.61, 0.42, 31.54], [-7.04, 2.3, 31.54], [-9.22, 7.02, 29.87], [-1.94, 1.38, 29.87], [-7.05, 2.31, 28.3], [-4.62, 0.4, 28.28], [-1.89, 1.33, 26.53], [-9.19, 7.03, 26.56], [-4.54, 0.43, 24.97], [-7.02, 2.31, 24.95]], "relaxed_positions_A": [[-7.78, 3.27, 6.82], [-1.95, 2.3, 7.36], [-1.94, 7.44, 7.36], [-7.78, 5.28, 7.76], [-1.95, 4.32, 8.43], [-1.94, 1.73, 9.52], [-7.78, 0.71, 10.17], [-7.79, 6.01, 10.4], [-1.94, 3.78, 10.57], [-7.78, 2.79, 11.23], [-7.78, 0.25, 12.38], [-7.78, 6.73, 13.11], [-1.95, 4.53, 13.27], [-7.78, 2.34, 13.42], [-1.95, 1.3, 14.16], [-7.78, 6.26, 15.39], [-1.95, 5.21, 16.12], [-7.78, 3.02, 16.28], [-1.95, 0.83, 16.44], [-1.95, 7.3, 17.17], [-1.95, 4.75, 18.4], [-7.8, 3.71, 19.1], [-1.96, 1.49, 19.3], [-1.95, 6.85, 19.46], [-7.77, 5.81, 20.17], [-7.88, 3.23, 21.33], [-1.89, 2.14, 22.15], [-3.99, 0.11, 22.61], [-7.78, 5.29, 22.4], [-1.91, 4.21, 23.27], [-3.89, 3.27, 6.82], [-5.84, 2.3, 7.36], [-5.84, 7.44, 7.36], [-3.89, 5.28, 7.76], [-5.84, 4.32, 8.43], [-5.84, 1.73, 9.52], [-3.89, 0.71, 10.17], [-3.89, 6.01, 10.4], [-5.84, 3.78, 10.57], [-3.89, 2.79, 11.23], [-3.89, 0.25, 12.38], [-3.89, 6.73, 13.11], [-5.84, 4.53, 13.27], [-3.89, 2.34, 13.42], [-5.84, 1.3, 14.16], [-3.89, 6.26, 15.39], [-5.84, 5.21, 16.12], [-3.89, 3.02, 16.28], [-5.84, 0.83, 16.44], [-5.84, 7.3, 17.17], [-5.84, 4.75, 18.39], [-3.88, 3.71, 19.13], [-5.83, 1.53, 19.29], [-5.84, 6.83, 19.44], [-3.91, 5.81, 20.16], [-3.76, 3.19, 21.37], [-5.86, 2.28, 22.05], [-0.0, -0.02, 22.26], [-3.86, 5.29, 22.42], [-5.82, 4.38, 22.73], [-4.35, 3.23, 36.48], [-6.82, 5.13, 36.47], [-4.13, 6.06, 34.78], [-1.7, 4.18, 35.23], [-6.83, 5.14, 33.28], [-4.35, 3.23, 33.28], [-1.7, 4.18, 31.64], [-4.13, 6.06, 31.64], [-4.36, 3.21, 29.99], [-6.82, 5.12, 30.0], [-4.13, 6.05, 28.58], [-1.68, 4.18, 28.5], [-6.78, 5.07, 26.6], [-4.42, 3.21, 26.72], [-1.75, 4.13, 25.35], [-4.05, 6.09, 25.52], [-9.22, 6.99, 36.48], [-1.96, 1.37, 36.47], [-7.05, 2.3, 34.78], [-4.62, 0.42, 35.23], [-1.96, 1.39, 33.28], [-9.22, 6.99, 33.28], [-4.61, 0.42, 31.64], [-7.05, 2.3, 31.64], [-9.2, 7.01, 30.0], [-1.94, 1.37, 30.01], [-7.04, 2.31, 28.48], [-4.6, 0.41, 28.44], [-1.88, 1.33, 26.74], [-9.18, 7.02, 26.75], [-4.51, 0.4, 25.25], [-7.04, 2.22, 25.17]], "largest_force_eV_per_A": 0.022}, "run_times": ["structure search with the learned potential PET-MAD and D3 (92 atoms): 194 s on 16 vCPUs (AMD EPYC).", "r²SCAN+rVV10 potentials and edges of a bulk crystal in our DFT code (5 atoms): 7 s on 16 vCPUs (AMD EPYC).", "HSE06 band edges of a bulk crystal in our DFT code (5 atoms): 22 s on 16 vCPUs (AMD EPYC).", "r²SCAN+rVV10 relaxation of a slab in our DFT code, 5 runs (32 to 92 atoms): 52 to 641 s each on 16 vCPUs (Intel Xeon).", "r²SCAN+rVV10 single point of a slab in our DFT code, 5 runs (32 to 92 atoms): 48 to 248 s each on 16 vCPUs (AMD EPYC, Intel Xeon)."]}